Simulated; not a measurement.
{"material": "C2/c CaGa₄O₇(20-1) on P6₃/mmc BaAgP(0001)", "family": "junctions of semiconductors and insulators", "design": {"substrate": "BaAgP", "film": "CaGa4O7", "fit": 1}, "method": "One abrupt interface between two stoichiometric slabs in vacuum, at 0 K, with the film strained to the substrate. Indices are on the axes of each space group's standard setting. Each crystal was relaxed beforehand in r²SCAN+rVV10 in VASP. The learned potential PET-MAD ranked its faces and endings, and with D3 chose the arrangement, and but for magnetic metals and some other magnets set the film's thinning and inner displacements and each slab's far face, which DFT holds as they are. r²SCAN+rVV10 in our DFT code (PAW, 480 eV, dipole correction) relaxed up to 6 Å on each side of the interface, and the same atoms of each slab alone, for up to three pairs of endings. The values are those of the pair with the highest work of separation less the cost of its two cuts, which is the potential's. That pair's bare film is then compared, by its shape, with a table, made once beforehand, of the substrates that this library's calculations relaxed for the same cut of its face. Here the most like of them lies clearly above the lowest in a cell that tiles this one, of those with no more paired anions. So the film is also started from that lowest slab, strained to fit, and relaxed and run in the same way as the search's. It ends 0.25 J/m² lower, so the work of separation, the film's bare levels and the dipole are that film's. The field that carries the film's band edges to the interface in the joined cell is still fitted with the search's own film. Band edges are those of the unstrained bulk crystals in HSE06, plus any spin–orbit shift, lined up by the atoms' potentials in each slab's middle, and followed to the interface along any field there. The spin–orbit shifts of BaAgP and CaGa₄O₇ are from r²SCAN in VASP.", "check_against_measurements": {"summary": "The valence offsets were compared with published measurements on 103 pairs, whatever face was measured, and the conduction offsets on 40, many of them derived from measured gaps. They were 0.91 and 0.93 eV off (root mean square). Half of the valence offsets were within 0.38 eV, but 19 missed by over 1 eV, and the worst by 3.9 eV. Sorted afterwards, those with a face that is said to be made neutral by a partly filled plane, or with a warning of a field, did no better than predicting no change, and those with a gap of over 6 eV were about 1.2 eV off. The work and the dipole are unchecked. About a fifth of the library was added after this comparison: most of its magnets, ordered alloys and semimetals, every crystal of over 24 atoms, and those with Pr, Nd or a noble gas.", "properties": {"valence offset": {"bar": "missed, with a mean error in a change of 0.92 eV, against a bar of 0.35 and 1.76 for predicting no change", "least_change_taken_as_resolved": "0.95 eV"}, "conduction offset": {"bar": "missed, with a mean error in a change of 0.70 eV, against a bar of 0.35 and 1.42 for predicting no change", "least_change_taken_as_resolved": "0.95 eV"}}}, "warnings": ["Nothing tests how far the two crystals would react in time, or whether this interface could be grown. Other faces, endings or oxygen contents can give very different values."], "caution": "Some of these results are doubtful; see the notes after them.", "substrate": {"formula": "BaAgP", "space_group": "P6_3/mmc", "lattice_lengths_A": [4.484, 4.484, 8.865], "face": "(0001)", "cells_in_the_ending": 2, "outer_planes_before_relaxing": "Ba, Ag₂P₂ at 2.2 Å", "on_the_relaxed_bare_face": "each element's outermost atom lies at a depth of 0.0 Å for Ba, 1.6 Å for Ag and 1.7 Å for P", "hse06_gap_eV": 0.73, "r2scan_rvv10_gap_without_spin_orbit_coupling_eV": 0.39, "spin_orbit_coupling_included": true, "bare_ionisation_energy_eV": 1.64, "bare_electron_affinity_eV": 0.91}, "film": {"formula": "CaGa4O7", "space_group": "C2/c", "lattice_lengths_A": [13.099, 9.117, 5.619], "face": "(20-1)", "cells_in_the_ending": 1, "outer_planes_before_relaxing": "Ga₂, O₂ at 0.6 Å, CaO₂ at 1.1 Å, O₂ at 1.6 Å (the cut goes through a plane of Ga₄, and leaves it partly filled, with Ga₂)", "on_the_relaxed_bare_face": "each element's outermost atom lies at a depth of 0.0 Å for O, 0.4 Å for Ca and 0.4 Å for Ga", "note": "The lattice lengths are the unstrained crystal's, and the bare levels the strained film's.", "hse06_gap_eV": 4.48, "r2scan_rvv10_gap_without_spin_orbit_coupling_eV": 3.27, "spin_orbit_coupling_included": true, "bare_ionisation_energy_eV": 7.51, "bare_electron_affinity_eV": 3.03}, "fit": "1 cell of CaGa₄O₇(20-1) on 4 of BaAgP(0001), with [112] along [1-210], in 69.6 Å² and 156 atoms; the film is strained by +4.2% and −1.6% in the plane and −1.3% along its normal", "values": {"valence_offset_eV": -4.18, "conduction_offset_eV": -0.43, "work_of_separation_J_per_m2": 1.79, "shortest_distance_across_A": 2.3, "interface_dipole_eV": 1.69, "alignment": "staggered (type II), with the lower conduction edge in CaGa₄O₇ and the higher valence edge in BaAgP"}, "standard_errors": {"valence_offset_eV": 0.2, "conduction_offset_eV": 0.2, "interface_dipole_eV": 0.2}, "definitions": {"valence_offset_eV": "The film's valence edge less the substrate's.", "conduction_offset_eV": "The film's conduction edge less the substrate's.", "work_of_separation_J_per_m2": "The energy to part the interface into two relaxed slabs, with the film still strained.", "shortest_distance_across_A": "The shortest distance between an atom of the substrate and one of the film.", "interface_dipole_eV": "How far joining raises the film's levels against the substrate's, from where a common vacuum level puts them.", "standard_errors": "Rough allowances for tied endings, a field in a slab, charge in r²SCAN's bands or a semimetal's gap on the k-mesh. They aren't statistical, and leave out the method's own error."}, "search": ["the learned potential PET-MAD, with D3's dispersion, relaxed 48 placings, and has a work of separation of 2.09 J/m² for this one, against its own bare slabs", "BaAgP(0001) is made neutral by a partly filled outer plane, and ends, before relaxing and in 2 cells of its face, in Ba, Ag₂P₂ at 2.2 Å", "CaGa₄O₇ ends, before relaxing and in one cell of its face, in Ga₂, O₂ at 0.6 Å, CaO₂ at 1.1 Å, O₂ at 1.6 Å (the cut goes through a plane of Ga₄, and leaves it partly filled, with Ga₂)"], "other_endings": [], "bonding": "shortest distance across 2.30 Å (Ga–P, the film's atom first); contacts within 1.17 times their covalent radii and 0.7 Å of both atoms' shortest: Ga–P 2.9 per nm² at 2.30–2.35 Å, O–Ba 11.5 per nm² at 2.55–3.07 Å, Ga–Ag 1.4 per nm² at 2.90 Å, Ga–Ba 2.9 per nm² at 3.32 Å", "structure": {"cell_A": [[4.484, 7.766, 0.0], [-8.967, 0.0, 0.0], [0.0, 0.0, 56.0]], "symbols": "Ba Ag P Ag P Ba Ba Ag P Ag P Ba Ba Ag P Ag P Ba Ba Ag P Ag P Ba Ba Ag P Ag P Ba Ba Ag P Ag P Ba Ba Ag P Ag P Ba Ba Ag P Ag P Ba Ba Ag P Ag P Ba Ba Ag P Ag P Ba Ga Ga O O O Ca O O O O Ga Ga Ga Ga O O O Ca O O O O Ga Ga Ga Ga O O O Ca O O O O Ga Ga Ga Ga O O O Ca O O O O Ga Ga Ga Ga O O O Ca O O O O Ga Ga Ga Ga O O O Ca O O O O Ga Ga Ga Ga O O O Ca O O O O Ga Ga Ga Ga O O O Ca O O O O Ga Ga", "substrate_atoms": 60, "positions_from_the_learned_potential_A": [[-4.49, 0.08, 7.3], [-2.24, 1.42, 9.2], [-2.24, 6.47, 8.99], [-4.49, 5.01, 8.94], [-4.48, 2.54, 9.34], [-0.0, 7.72, 11.36], [-2.24, 3.93, 11.34], [-2.24, 6.47, 13.57], [-2.24, 1.29, 13.57], [-4.48, 2.59, 13.57], [-4.48, 5.18, 13.57], [-4.48, -0.0, 15.78], [-2.24, 3.88, 15.78], [-2.24, 1.29, 18.0], [-2.24, 6.47, 18.0], [-4.48, 5.18, 18.0], [-4.48, 2.59, 18.0], [-4.48, -0.0, 20.22], [-2.24, 3.88, 20.22], [-2.24, 6.47, 22.43], [-2.24, 1.29, 22.43], [-4.48, 2.59, 22.43], [-4.48, 5.18, 22.43], [-0.03, 7.76, 24.65], [-2.25, 3.89, 24.67], [-2.29, 1.19, 26.88], [-2.2, 6.41, 26.78], [-4.51, 5.31, 26.83], [-4.53, 2.66, 26.8], [-2.23, 3.88, 28.84], [-0.0, 0.08, 7.3], [-6.72, 1.42, 9.2], [2.24, 6.47, 8.99], [-0.0, 5.01, 8.94], [-0.0, 2.54, 9.34], [-4.49, 7.72, 11.36], [2.24, 3.93, 11.34], [2.24, 6.47, 13.57], [-6.73, 1.29, 13.57], [0.0, 2.59, 13.57], [0.0, 5.18, 13.57], [0.0, 0.0, 15.78], [2.24, 3.88, 15.78], [-6.73, 1.29, 18.0], [2.24, 6.47, 18.0], [0.0, 5.18, 18.0], [0.0, 2.59, 18.0], [0.0, 0.0, 20.22], [2.24, 3.88, 20.22], [2.24, 6.47, 22.43], [-6.73, 1.29, 22.43], [0.0, 2.59, 22.43], [0.0, 5.18, 22.43], [-8.93, 0.01, 24.67], [-6.74, 3.85, 24.68], [-6.65, 1.13, 26.96], [2.24, 6.47, 26.42], [0.09, 5.27, 26.92], [0.04, 2.54, 26.99], [2.51, 6.52, 29.58], [-0.84, 2.19, 47.68], [-3.55, 1.17, 47.73], [-2.06, 1.49, 48.7], [-4.46, 2.66, 47.32], [0.7, 7.34, 47.07], [-3.2, 4.86, 46.77], [-0.84, 3.87, 47.01], [0.5, 1.62, 46.6], [-4.85, 6.39, 46.25], [-2.2, 6.83, 46.23], [-3.75, 7.7, 45.74], [0.48, 3.42, 45.73], [-0.51, 7.12, 45.75], [-5.23, 2.72, 45.63], [-6.74, 3.73, 45.45], [-3.89, 3.79, 44.94], [-5.05, 1.03, 44.8], [2.62, 5.99, 44.7], [0.23, 5.75, 44.73], [-0.54, 3.15, 44.2], [-8.32, 0.45, 43.97], [-2.25, 0.48, 43.81], [-0.76, 1.47, 43.38], [-0.61, 4.83, 43.37], [-3.92, 0.94, 43.3], [-3.76, 4.31, 43.22], [-2.27, 5.31, 42.86], [-5.15, 5.39, 42.71], [-3.93, 2.61, 42.43], [-2.64, 7.55, 42.17], [-0.33, 7.55, 42.17], [0.55, 4.73, 41.91], [-0.63, 1.96, 41.62], [-6.76, 2.03, 41.43], [0.75, 3.05, 41.04], [0.56, 6.4, 41.03], [-5.07, 2.47, 40.95], [-5.26, 5.83, 40.94], [2.24, 6.85, 40.55], [-3.89, 6.92, 40.36], [-5.07, 4.15, 40.07], [-1.88, 1.33, 39.81], [-4.19, 1.33, 39.81], [-0.59, 6.27, 39.55], [0.59, 3.5, 39.27], [-2.25, 3.58, 39.08], [-0.78, 4.6, 38.68], [-5.07, 0.18, 38.68], [-3.93, 4.02, 38.59], [-3.74, 7.37, 38.59], [-6.76, 0.63, 38.19], [-0.63, 0.7, 38.01], [-3.93, 5.7, 37.72], [-7.12, 2.88, 37.46], [-4.81, 2.88, 37.46], [-3.93, 0.05, 37.2], [-0.63, 5.05, 36.91], [2.21, 5.12, 36.72], [0.75, 6.14, 36.33], [-3.93, 1.73, 36.32], [-5.07, 5.57, 36.24], [-0.78, 1.15, 36.23], [-2.25, 2.17, 35.84], [0.59, 2.25, 35.65], [3.9, 7.24, 35.36], [-1.88, 4.42, 35.1], [-4.19, 4.42, 35.1], [-5.08, 1.6, 34.85], [0.56, 6.63, 34.58], [-2.27, 6.66, 34.32], [-0.82, 7.7, 34.0], [-5.05, 3.25, 33.99], [-3.94, 7.14, 33.85], [0.79, 2.73, 33.92], [-6.72, 3.74, 33.5], [-0.62, 3.76, 33.31], [0.6, 1.07, 33.0], [1.96, 6.02, 32.98], [-4.72, 6.07, 32.53], [-3.89, 3.13, 32.52], [-5.17, 0.43, 32.24], [-2.19, 0.48, 32.01], [-3.74, 1.44, 31.68], [-3.9, 4.74, 31.55], [-0.57, 1.18, 31.56], [-0.53, 4.46, 31.62], [-2.17, 5.26, 31.1], [0.77, 5.58, 31.13], [-0.49, 2.82, 30.61], [-1.98, 7.57, 30.5], [-8.77, 0.33, 30.09], [-4.75, 4.43, 29.93], [-3.72, 1.68, 29.87], [-6.62, 2.0, 29.77], [-5.09, 2.72, 29.1], [0.61, 1.96, 29.17]], "relaxed_positions_A": [[-4.49, 0.08, 7.3], [-2.24, 1.42, 9.2], [-2.24, 6.47, 8.99], [-4.49, 5.01, 8.94], [-4.48, 2.54, 9.34], [-0.0, 7.72, 11.36], [-2.24, 3.93, 11.34], [-2.24, 6.47, 13.57], [-2.24, 1.29, 13.57], [-4.48, 2.59, 13.57], [-4.48, 5.18, 13.57], [-4.48, 0.0, 15.78], [-2.24, 3.88, 15.78], [-2.24, 1.29, 18.0], [-2.24, 6.47, 18.0], [-4.48, 5.18, 18.0], [-4.48, 2.59, 18.0], [-4.48, 0.0, 20.22], [-2.24, 3.88, 20.22], [-2.24, 6.47, 22.43], [-2.24, 1.29, 22.43], [-4.48, 2.59, 22.43], [-4.48, 5.18, 22.43], [-0.03, 7.76, 24.63], [-2.24, 3.91, 24.65], [-2.32, 1.19, 26.89], [-2.19, 6.43, 26.9], [-4.51, 5.34, 26.85], [-4.53, 2.67, 26.82], [-2.24, 3.88, 28.8], [-0.0, 0.08, 7.3], [-6.72, 1.42, 9.2], [2.24, 6.47, 8.99], [-0.0, 5.01, 8.94], [-0.0, 2.54, 9.34], [-4.49, 7.72, 11.36], [2.24, 3.93, 11.34], [2.24, 6.47, 13.57], [-6.73, 1.29, 13.57], [0.0, 2.59, 13.57], [0.0, 5.18, 13.57], [0.0, 0.0, 15.78], [2.24, 3.88, 15.78], [-6.73, 1.29, 18.0], [2.24, 6.47, 18.0], [0.0, 5.18, 18.0], [0.0, 2.59, 18.0], [0.0, 0.0, 20.22], [2.24, 3.88, 20.22], [2.24, 6.47, 22.43], [-6.73, 1.29, 22.43], [0.0, 2.59, 22.43], [0.0, 5.18, 22.43], [-8.93, 0.02, 24.66], [-6.73, 3.86, 24.67], [-6.63, 1.13, 26.97], [2.25, 6.48, 26.4], [0.1, 5.29, 26.95], [0.03, 2.54, 27.01], [2.52, 6.5, 29.53], [-0.85, 2.19, 47.67], [-3.56, 1.17, 47.72], [-2.07, 1.48, 48.69], [-4.47, 2.65, 47.31], [0.7, 7.33, 47.06], [-3.21, 4.85, 46.75], [-0.84, 3.86, 47.0], [0.49, 1.61, 46.59], [-4.86, 6.38, 46.23], [-2.21, 6.83, 46.22], [-3.76, 7.7, 45.73], [0.47, 3.42, 45.72], [-0.52, 7.11, 45.74], [-5.23, 2.72, 45.61], [-6.74, 3.73, 45.44], [-3.89, 3.79, 44.93], [-5.05, 1.03, 44.78], [2.61, 5.98, 44.68], [0.23, 5.74, 44.72], [-0.55, 3.14, 44.18], [-8.33, 0.45, 43.95], [-2.25, 0.47, 43.8], [-0.76, 1.46, 43.36], [-0.62, 4.82, 43.36], [-3.93, 0.94, 43.29], [-3.76, 4.31, 43.21], [-2.28, 5.3, 42.85], [-5.16, 5.38, 42.7], [-3.94, 2.6, 42.42], [-2.64, 7.54, 42.15], [-0.33, 7.54, 42.15], [0.55, 4.72, 41.89], [-0.63, 1.95, 41.61], [-6.76, 2.03, 41.42], [0.74, 3.04, 41.03], [0.55, 6.4, 41.02], [-5.08, 2.47, 40.93], [-5.27, 5.82, 40.93], [2.23, 6.84, 40.53], [-3.9, 6.92, 40.35], [-5.07, 4.15, 40.06], [-1.89, 1.32, 39.8], [-4.19, 1.32, 39.8], [-0.59, 6.27, 39.54], [0.59, 3.5, 39.25], [-2.25, 3.57, 39.07], [-0.78, 4.59, 38.67], [-5.08, 0.18, 38.67], [-3.93, 4.01, 38.58], [-3.74, 7.37, 38.57], [-6.76, 0.62, 38.18], [-0.63, 0.7, 37.99], [-3.94, 5.69, 37.71], [-7.13, 2.87, 37.45], [-4.82, 2.87, 37.44], [-3.94, 0.05, 37.18], [-0.63, 5.04, 36.9], [2.21, 5.12, 36.71], [0.74, 6.14, 36.32], [-3.93, 1.72, 36.31], [-5.08, 5.56, 36.22], [-0.78, 1.15, 36.22], [-2.25, 2.17, 35.82], [0.59, 2.24, 35.64], [3.89, 7.24, 35.35], [-1.89, 4.41, 35.09], [-4.19, 4.42, 35.09], [-5.1, 1.59, 34.86], [0.55, 6.63, 34.58], [-2.28, 6.66, 34.36], [-0.83, 7.69, 33.99], [-5.05, 3.24, 33.97], [-3.94, 7.12, 33.82], [0.78, 2.72, 33.9], [-6.72, 3.75, 33.54], [-0.61, 3.79, 33.32], [0.58, 1.06, 33.01], [1.94, 6.02, 32.94], [-4.73, 6.04, 32.55], [-3.89, 3.11, 32.53], [-5.18, 0.42, 32.24], [-2.19, 0.48, 32.05], [-3.74, 1.42, 31.67], [-3.92, 4.72, 31.54], [-0.58, 1.16, 31.55], [-0.55, 4.45, 31.61], [-2.19, 5.25, 31.13], [0.74, 5.59, 31.12], [-0.49, 2.81, 30.63], [-1.95, 7.53, 30.42], [-8.77, 0.31, 30.1], [-4.78, 4.41, 29.95], [-3.73, 1.66, 29.88], [-6.63, 1.97, 29.78], [-5.1, 2.7, 29.1], [0.61, 1.95, 29.15]], "largest_force_eV_per_A": 0.011}, "notes_on_the_results": {"warnings": ["Alone, the slab of BaAgP has states deep in its gap, as a face that isn't fully reconstructed does. Its bare levels, the dipole and the work may therefore be far from a real surface's, and so may the line-up where the crystals hardly bond.", "The slab of CaGa₄O₇ carries a field, by which its levels are put 0.21 eV lower at the interface than in its middle. The values are less sure for that.", "CaGa₄O₇'s bare levels, and so the dipole, are those of its partly filled plane, and may be far from a real surface's. So may the line-up, where the crystals hardly bond.", "In r²SCAN's narrower gaps the two crystals' bands overlap, so charge that passes between them may make the offsets too small.", "The joined cell has rearranged, moving an atom of Ba in BaAgP by 2.7 Å, and another search could end elsewhere.", "Alone, the slab of CaGa₄O₇ has rearranged, moving an atom of Ga by 2.0 Å. Its bare levels are that slab's, and the work is measured against it.", "The joined cell is the search's own, and wasn't started again from the lower bare film, so it may not be the lowest. A lower one would have a higher work, and could have another line-up and dipole.", "The comparison with measurements had each search's own bare slabs and joined cell, so it doesn't test a work that is found this way."]}, "run_times": ["structure search with the learned potential PET-MAD and D3 (156 atoms): 580 s on 16 vCPUs (AMD EPYC).", "r²SCAN+rVV10 potentials and edges of a bulk crystal in our DFT code, 2 runs (6 to 24 atoms): 8 to 10 s each on 16 vCPUs (AMD EPYC).", "HSE06 band edges of a bulk crystal in our DFT code (6 atoms): 8 s on 16 vCPUs (AMD EPYC).", "HSE06 band edges of a bulk crystal in our DFT code (24 atoms): 11 s on 60 vCPUs (AMD EPYC).", "r²SCAN+rVV10 relaxation of a slab in our DFT code, 2 runs (96 to 156 atoms): 55 to 245 s each on 16 vCPUs (AMD EPYC).", "r²SCAN+rVV10 single point of a slab in our DFT code, 2 runs (60 to 156 atoms): 580 to 3,454 s each on 16 vCPUs (AMD EPYC, Intel Xeon).", "r²SCAN+rVV10 relaxation of a slab in our DFT code (60 atoms): 287 s on 16 vCPUs (AMD EPYC).", "r²SCAN+rVV10 single point of a slab in our DFT code (96 atoms): 99 s on 16 vCPUs (AMD EPYC).", "r²SCAN+rVV10 relaxation of the film that starts from the table's slab in our DFT code (96 atoms): 91 s on 16 vCPUs (Intel Xeon).", "r²SCAN+rVV10 single point of the film that starts from the table's slab in our DFT code (96 atoms): 94 s on 16 vCPUs (Intel Xeon).", "HSE06 band edges of BaAgP, at listed points and over the zone, in our DFT code (6 atoms): 13 s on 16 vCPUs (AMD EPYC).", "HSE06 band edges of CaGa₄O₇, at listed points and over the zone, in our DFT code (24 atoms): 21 s on 16 vCPUs (AMD EPYC)."]}